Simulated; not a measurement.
{"series": "Paramagnetic pairs with a vacancy of B in bulk hexagonal BN, at the charge 0", "what_changes": "its partner (a small v is a vacancy)", "about": "These values are gathered from the members' own records, and the series may have further members that aren't given here. A pair of members is compared in the methods that have both. The methods disagree on it if two put it in opposite orders, each by more than any stated margin, and it's otherwise too close to tell if one is within that margin. Signs are counted likewise. A percentage is null where the mean size is within the margin. Agreement between methods doesn't show that they're right.", "quantities": [{"quantity": "the principal hyperfine coupling of ¹¹B, for the shell and along the axis where it's largest in HSE06, in MHz", "methods_and_checks": ["These are calculated by DFT in VASP, in HSE06, a dielectric-dependent PBE0, r²SCAN and PBEsol, all at HSE06's static structure, with no spin–orbit coupling. Even in the hybrids, a small isotropic part can be off by tens of per cent or more for that reason, as each record's tests on radicals show. Each cell has one k-point. For the same spin density a coupling goes as 1/S. Against measured couplings, HSE06's median error in size was 7% for nuclei other than transition-metal guests' own, which passed our check, and 39% for those, which missed it: d³ and d⁵ ions were too small, and the d⁷ and d⁸ ions of Co, Ni and Cu too large."], "members": [{"member": "C_B, S = 1", "note": "perhaps not the lowest state", "HSE06": -11.1, "DD-PBE0": -11.2, "r²SCAN": -13.7, "PBEsol": -8.71}, {"member": "H_i, S = 1", "HSE06": -12.4, "DD-PBE0": -12.4, "r²SCAN": -15.5, "PBEsol": -11.0}, {"member": "N_B, S = 1/2", "HSE06": 21.2, "DD-PBE0": 21.3, "r²SCAN": 17.7, "PBEsol": 21.9}, {"member": "O_N, S = 1", "HSE06": -11.7, "DD-PBE0": -11.7, "r²SCAN": -15.0, "PBEsol": -10.3}], "agreement": {"margin": 1.0, "all methods": {"on_each_member's_sign": {"agree": 4, "disagree": 0}, "on_each_pair's_order": {"agree": 4, "disagree": 0, "too_close_to_tell": 2}}, "DD-PBE0 against HSE06": {"on_each_member's_sign": {"agree": 4, "disagree": 0}, "on_each_pair's_order": {"agree": 4, "disagree": 0, "too_close_to_tell": 2}, "mean_difference": 0.0, "mean_absolute_difference_as_percent_of_the_mean_size": 0.4, "mean_absolute_difference_in_changes_between_members_as_percent_of_their_mean_size": 0.6}, "r²SCAN against HSE06": {"on_each_member's_sign": {"agree": 4, "disagree": 0}, "on_each_pair's_order": {"agree": 4, "disagree": 0, "too_close_to_tell": 2}, "mean_difference": -3.12, "mean_absolute_difference_as_percent_of_the_mean_size": 22.2, "mean_absolute_difference_in_changes_between_members_as_percent_of_their_mean_size": 2.9}, "PBEsol against HSE06": {"on_each_member's_sign": {"agree": 4, "disagree": 0}, "on_each_pair's_order": {"agree": 4, "disagree": 0, "too_close_to_tell": 2}, "mean_difference": 1.47, "mean_absolute_difference_as_percent_of_the_mean_size": 10.4, "mean_absolute_difference_in_changes_between_members_as_percent_of_their_mean_size": 5.0}}}, {"quantity": "the principal hyperfine coupling of ¹⁴N, for the shell and along the axis where it's largest in HSE06, in MHz", "methods_and_checks": ["These are calculated by DFT in VASP, in HSE06, a dielectric-dependent PBE0, r²SCAN and PBEsol, all at HSE06's static structure, with no spin–orbit coupling. Even in the hybrids, a small isotropic part can be off by tens of per cent or more for that reason, as each record's tests on radicals show. Each cell has one k-point. For the same spin density a coupling goes as 1/S. Against measured couplings, HSE06's median error in size was 7% for nuclei other than transition-metal guests' own, which passed our check, and 39% for those, which missed it: d³ and d⁵ ions were too small, and the d⁷ and d⁸ ions of Co, Ni and Cu too large."], "members": [{"member": "C_B, S = 1", "note": "perhaps not the lowest state", "HSE06": 87.8, "DD-PBE0": 88.3, "r²SCAN": 95.0, "PBEsol": 74.5}, {"member": "H_i, S = 1", "HSE06": 70.7, "DD-PBE0": 71.0, "r²SCAN": 81.2, "PBEsol": 60.2}, {"member": "N_B, S = 1/2", "HSE06": 157.0, "DD-PBE0": 158.0, "r²SCAN": 160.0, "PBEsol": 132.0}, {"member": "O_N, S = 1", "HSE06": 79.2, "DD-PBE0": 79.4, "r²SCAN": 89.9, "PBEsol": 69.1}], "agreement": {"margin": 1.0, "all methods": {"on_each_member's_sign": {"agree": 4, "disagree": 0}, "on_each_pair's_order": {"agree": 6, "disagree": 0}}, "DD-PBE0 against HSE06": {"on_each_member's_sign": {"agree": 4, "disagree": 0}, "on_each_pair's_order": {"agree": 6, "disagree": 0}, "mean_difference": 0.5, "mean_absolute_difference_as_percent_of_the_mean_size": 0.5, "mean_absolute_difference_in_changes_between_members_as_percent_of_their_mean_size": 1.0}, "r²SCAN against HSE06": {"on_each_member's_sign": {"agree": 4, "disagree": 0}, "on_each_pair's_order": {"agree": 6, "disagree": 0}, "mean_difference": 7.85, "mean_absolute_difference_as_percent_of_the_mean_size": 8.0, "mean_absolute_difference_in_changes_between_members_as_percent_of_their_mean_size": 9.9}, "PBEsol against HSE06": {"on_each_member's_sign": {"agree": 4, "disagree": 0}, "on_each_pair's_order": {"agree": 6, "disagree": 0}, "mean_difference": -14.7, "mean_absolute_difference_as_percent_of_the_mean_size": 14.9, "mean_absolute_difference_in_changes_between_members_as_percent_of_their_mean_size": 17.8}}}]}